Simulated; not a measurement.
{"material": "amorphous Si₅₅Y₃₀La₁₅ oxynitride with 36% N", "family": "silicate, aluminate and oxynitride glasses", "design": {"Al": 0, "Mg": 0, "Sr": 0, "La": 15, "Y": 30, "Sc": 0, "Ta": 0, "Ti": 0, "nitrogen": 36}, "nominal_atomic_percent": {"Si": 21.96, "Y": 11.98, "La": 5.99, "O": 38.44, "N": 21.62}, "method": "One small cell of this glass, which a learned potential quenched from the melt. r²SCAN in the DFT code relaxed the atoms without spin, in a cell whose volume the potential had set, and HSE06 was run on the result. A gap lies between a cell's highest filled and lowest empty levels at Γ, so tail and defect states count. The formation energy is from the elements' crystals and O₂ and N₂ molecules, with no correction. The quench is many orders of magnitude faster than any real melt's, and the glass has no hydrogen or pores, so a deposited film may be denser or lighter. This composition may crystallise, unmix or lose nitrogen when it is really melted.", "check_against_measurements": "None of these values has been checked against measurements.", "atoms_in_the_cell": {"La": 5, "N": 17, "O": 31, "Si": 17, "Y": 10}, "shows_crystalline_order": false, "formation_energy_ev_per_atom": -2.646, "r2scan_gap_ev": 3.188, "hse06_gap_ev": 4.301, "relaxation": {"converged": true, "steps": 7, "energy_change_ev": -0.212, "largest_force_left_ev_per_angstrom": 0.058}, "structure_from_the_learned_potential": {"cubic_cell_side_angstrom": 10.265, "positions_angstrom": {"La": [[7.199, 4.66, 4.346], [9.196, 6.096, 1.237], [4.239, 0.793, 2.766], [7.305, 0.612, 4.976], [5.688, 4.089, 0.723]], "N": [[9.133, 8.436, 2.467], [0.804, 2.747, 5.928], [3.608, 5.518, 1.028], [4.413, 7.705, 2.567], [3.405, 7.904, 5.165], [4.318, 5.382, 4.537], [1.029, 5.7, 5.93], [8.393, 8.552, 5.549], [9.08, 1.916, 7.903], [9.363, 6.016, 3.874], [6.821, 7.069, 1.38], [1.989, 6.424, 3.244], [0.489, 8.165, 4.612], [7.434, 6.066, 6.626], [5.743, 8.403, 6.685], [2.548, 3.674, 2.975], [6.882, 7.307, 4.104]], "O": [[4.99, 5.335, 7.953], [6.43, 9.595, 2.433], [9.826, 7.325, 9.73], [4.593, 2.049, 0.795], [2.159, 6.811, 8.424], [0.18, 8.611, 7.346], [6.964, 8.816, 9.489], [0.205, 10.052, 0.37], [7.841, 4.019, 1.821], [4.756, 7.64, 9.994], [1.972, 0.515, 3.043], [7.473, 2.905, 5.841], [3.335, 0.05, 9.896], [1.029, 5.046, 1.033], [6.627, 1.075, 7.325], [5.048, 10.166, 4.739], [8.076, 1.567, 0.72], [9.99, 0.395, 5.666], [2.366, 8.017, 0.819], [0.293, 4.477, 8.188], [7.015, 6.059, 9.324], [2.656, 4.09, 7.295], [2.221, 2.617, 9.947], [3.928, 2.482, 4.857], [7.035, 3.745, 8.3], [4.384, 1.945, 8.504], [5.385, 3.448, 3.011], [8.547, 1.983, 3.441], [3.647, 9.964, 6.934], [1.233, 0.932, 7.878], [10.182, 2.726, 1.632]], "Si": [[6.969, 7.574, 5.874], [4.425, 9.058, 5.79], [10.018, 9.003, 5.857], [3.62, 6.836, 3.894], [0.062, 1.524, 6.875], [6.394, 7.406, 10.076], [3.768, 7.228, 1.015], [8.582, 2.548, 1.912], [2.261, 5.098, 2.111], [0.691, 6.444, 4.458], [3.54, 1.666, 9.866], [4.004, 3.822, 3.895], [7.558, 2.429, 7.421], [6.583, 5.299, 7.886], [1.088, 4.226, 6.727], [6.143, 7.972, 2.673], [8.782, 7.682, 3.941]], "Y": [[8.264, 9.599, 0.86], [1.523, 8.889, 9.147], [1.076, 8.93, 2.394], [0.098, 1.812, 9.822], [3.1, 1.88, 6.757], [0.865, 2.254, 3.609], [5.316, 9.982, 8.44], [3.439, 6.217, 6.72], [2.221, 4.889, 9.449], [9.751, 6.54, 7.757]]}}, "structure_relaxed_by_dft": {"cubic_cell_side_angstrom": 10.265, "positions_angstrom": {"La": [[7.211, 4.65, 4.327], [9.198, 6.099, 1.268], [4.242, 0.856, 2.774], [7.303, 0.517, 4.982], [5.682, 4.091, 0.694]], "N": [[9.164, 8.446, 2.494], [0.78, 2.746, 5.933], [3.606, 5.512, 1.015], [4.438, 7.697, 2.551], [3.414, 7.917, 5.131], [4.291, 5.39, 4.535], [1.052, 5.712, 5.928], [8.443, 8.452, 5.613], [9.085, 1.93, 7.938], [9.387, 6.006, 3.866], [6.856, 7.092, 1.377], [1.999, 6.436, 3.208], [0.475, 8.155, 4.596], [7.352, 6.018, 6.624], [5.723, 8.416, 6.652], [2.543, 3.688, 2.953], [6.901, 7.329, 4.106]], "O": [[4.923, 5.279, 8.042], [6.434, 9.608, 2.437], [9.785, 7.356, 9.725], [4.608, 2.059, 0.764], [2.215, 6.844, 8.436], [0.279, 8.595, 7.347], [6.965, 8.81, 9.465], [0.238, 10.061, 0.367], [7.81, 4.0, 1.784], [4.768, 7.642, 9.991], [1.993, 0.534, 3.109], [7.494, 2.896, 5.849], [3.361, 0.05, 9.892], [1.024, 5.051, 1.008], [6.658, 1.06, 7.335], [5.028, 10.209, 4.749], [8.088, 1.538, 0.718], [9.975, 0.37, 5.701], [2.372, 8.018, 0.818], [0.263, 4.529, 8.163], [6.999, 6.062, 9.318], [2.623, 4.081, 7.29], [2.241, 2.611, 9.939], [3.892, 2.514, 4.848], [7.017, 3.732, 8.312], [4.381, 1.932, 8.479], [5.359, 3.471, 2.998], [8.418, 1.991, 3.438], [3.63, 9.951, 6.941], [1.232, 0.943, 7.896], [10.145, 2.711, 1.682]], "Si": [[6.949, 7.544, 5.879], [4.401, 9.078, 5.772], [10.064, 8.983, 5.881], [3.626, 6.852, 3.868], [0.057, 1.524, 6.895], [6.402, 7.415, 10.08], [3.775, 7.226, 1.005], [8.545, 2.528, 1.915], [2.257, 5.104, 2.074], [0.717, 6.445, 4.456], [3.551, 1.66, 9.844], [3.978, 3.846, 3.886], [7.566, 2.432, 7.421], [6.515, 5.278, 7.909], [1.067, 4.234, 6.718], [6.166, 7.979, 2.672], [8.814, 7.672, 3.972]], "Y": [[8.323, 9.558, 0.833], [1.559, 8.896, 9.155], [1.138, 8.894, 2.464], [0.12, 1.816, 9.858], [3.083, 1.888, 6.748], [0.895, 2.301, 3.614], [5.325, 9.966, 8.421], [3.433, 6.218, 6.7], [2.223, 4.918, 9.406], [9.699, 6.575, 7.743]]}}, "run_times": ["a learned potential's quench at 7 K/ps in LAMMPS, 4 melts to a run, 4 runs (398 to 401 atoms): 4,112 to 4,558 s each on 4 vCPUs (AMD EPYC).", "a learned potential's quench of 6 small cells in LAMMPS (80 atoms): 218 s on 4 vCPUs (AMD EPYC).", "r²SCAN relaxation, 6 runs (78 to 80 atoms): 32 to 133 s each on 16 vCPUs (AMD EPYC, Intel Xeon).", "r²SCAN single point, 6 runs (78 to 80 atoms): 7 to 25 s each on 16 vCPUs (AMD EPYC, Intel Xeon).", "HSE06 single point, 6 runs (78 to 80 atoms): 14 to 45 s each on 16 vCPUs (AMD EPYC, Intel Xeon)."]}